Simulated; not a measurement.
{"material": "Cmcm Pd₃S(001) on C2/c MgGeO₃(110)", "family": "metals on semiconductors and insulators", "design": {"substrate": "MgGeO3", "film": "Pd3S", "fit": 1}, "method": "One abrupt interface between two stoichiometric slabs in vacuum, at 0 K, with the film strained to the substrate. Indices are on the axes of each space group's standard setting. Each crystal was relaxed beforehand in r²SCAN+rVV10 in VASP. The learned potential PET-MAD ranked its faces and endings, and with D3 chose the arrangement, and but for magnetic metals and some other magnets set the film's thinning and inner displacements and each slab's far face, which DFT holds as they are. r²SCAN+rVV10 in our DFT code (PAW, 480 eV, dipole correction) relaxed up to 6 Å on each side of the interface, and the same atoms of each slab alone, for up to three pairs of endings. The values are those of the pair with the highest work of separation less the cost of its two cuts, which is the potential's less what the bare slabs gain in DFT. Band edges are those of the unstrained bulk crystals in HSE06, plus any spin–orbit shift from r²SCAN in VASP, lined up by the atoms' potentials in each slab's middle, and followed to the interface along any field there.", "check_against_measurements": {"summary": "The barriers were compared with published measurements on 249 pairs, whatever face was measured and with a pair's two barriers related by its measured gap, and were 0.45 eV off for electrons and 0.53 for holes (root mean square), with the largest misses on wide gaps. Their differences between two substrates under one metal beat predicting none, though for electrons only narrowly without the gaps of over 5 eV, but those between two metals on one substrate didn't: they were 0.44 eV off against 0.38, though 70% of those measured at 0.2 eV or more had the right sign. The works were compared with those of 62 pairs, mostly from liquid drops on ceramics or glass and then raised by 28% (the median by which the solid metals' calculated surface energies exceed their liquids' measured surface tensions), and were 0.76 J/m² too high on average, most of all on nitrides, SiC and diamond, and their differences were worse than predicting none (1.04 against 0.54 J/m²). The dipole is unchecked. Where two metals' barriers were calculated to differ by 0.65 eV or more, the measured difference was typically a third of that, so a ranking of metals is the calculation's, and may not hold in real contacts. The 25 electron barriers that were calculated at 0.6 eV or less, with 1.5 eV or more for holes, were 0.5 eV too low on average. About a fifth of the library was added after this comparison: most of its magnets, ordered alloys and semimetals, every crystal of over 24 atoms, and those with Pr, Nd or a noble gas. Eleven electron barriers with those metals, seven of them Cr's, were then 0.77 eV off, or 0.43 without Cr on BN, which was 2.2 eV too low. Three more were stopped unfinished.", "properties": {"electron barrier": {"bar": "missed, with an error in a change of substrate of 0.63 eV, against a bar of 0.40 and 1.31 for predicting no change", "least_change_taken_as_resolved": "0.65 eV"}, "hole barrier": {"bar": "missed, with an error in a change of substrate of 0.80 eV, against a bar of 0.40 and 1.71 for predicting no change", "least_change_taken_as_resolved": "0.8 eV"}}, "failed": {"a barrier's change between two metals on one substrate": "an error of 0.44 eV, against a bar of 0.40 and 0.38 for predicting no change", "work of separation": "an error in a change of 1.04 J/m², against a bar of 0.45 and 0.54 for predicting no change"}}, "known_limit": "Against measurements of liquid metals on crystals with a gap, this method's works of separation did worse than predicting no change. They are those of ideal, clean faces, and can be many times the measured ones, above all on diamond, SiC and nitrides.", "warnings": ["Nothing tests how far the two crystals would react in time, or whether this interface could be grown. Other faces, endings or oxygen contents can give very different values."], "caution": "Some of these results are doubtful; see the notes after them.", "substrate": {"formula": "MgGeO3", "space_group": "C2/c", "lattice_lengths_A": [9.559, 8.865, 5.145], "face": "(110)", "cells_in_the_ending": 1, "outer_planes_before_relaxing": "O, MgO at 0.6 Å, GeO at 1.2 Å, MgO at 1.6 Å", "on_the_relaxed_bare_face": "each element's outermost atom lies at a depth of 0.0 Å for O, 0.7 Å for Mg and 1.0 Å for Ge", "hse06_gap_eV": 4.59, "r2scan_rvv10_gap_without_spin_orbit_coupling_eV": 3.4, "spin_orbit_coupling_included": true, "bare_ionisation_energy_eV": 8.16, "bare_electron_affinity_eV": 3.58}, "film": {"formula": "Pd3S", "space_group": "Cmcm", "lattice_lengths_A": [7.367, 5.358, 6.299], "face": "(001)", "cells_in_the_ending": 1, "outer_planes_before_relaxing": "Pd, Pd₂S at 1.6 Å", "on_the_relaxed_bare_face": "each element's outermost atom lies at a depth of 0.0 Å for S and 0.4 Å for Pd", "note": "The lattice lengths are the unstrained crystal's, and the bare levels the strained film's.", "bare_work_function_eV": 4.81}, "fit": "5 cells of Pd₃S(001) on 3 of MgGeO₃(110), with [130] along [1-1-2], in 99.7 Å² and 260 atoms; the film is strained by +2.8% and −1.7% in the plane and −0.9% along its normal", "values": {"electron_barrier_eV": 0.95, "hole_barrier_eV": 3.64, "work_of_separation_J_per_m2": 0.73, "shortest_distance_across_A": 2.2, "interface_dipole_eV": 0.28}, "standard_errors": {}, "definitions": {"electron_barrier_eV": "The substrate's conduction edge less the Fermi level.", "hole_barrier_eV": "The Fermi level less the substrate's valence edge.", "work_of_separation_J_per_m2": "The energy to part the interface into two relaxed slabs, with the film still strained.", "shortest_distance_across_A": "The shortest distance between an atom of the substrate and one of the film.", "interface_dipole_eV": "How far joining raises the film's levels against the substrate's, from where a common vacuum level puts them."}, "search": ["the learned potential PET-MAD, with D3's dispersion, relaxed 32 placings of 2 pairs of endings, and has a work of separation of 0.78 J/m² for this one", "MgGeO₃ ends, before relaxing and in one cell of its face, in O, MgO at 0.6 Å, GeO at 1.2 Å, MgO at 1.6 Å", "Pd₃S ends, before relaxing and in one cell of its face, in Pd, Pd₂S at 1.6 Å"], "other_endings": ["in the same DFT with Pd₃S ending in Pd₂S, Pd at 1.6 Å, which ranks 0.14 J/m² behind: electron barrier 1.67 eV, hole barrier 2.92 eV, dipole +0.21 eV and work of separation 0.61 J/m², with a bare work function of 5.46 eV for Pd₃S and Pd–O nearest across (its joined cell's furthest atom, of Pd, moved 0.36 Å)"], "bonding": "shortest distance across 2.20 Å (Pd–O, the film's atom first); contacts within 1.17 times their covalent radii and 0.7 Å of both atoms' shortest: Pd–O 4.0 per nm² at 2.20–2.31 Å, Pd–Mg 5.0 per nm² at 2.73–3.03 Å, Pd–Ge 1.0 per nm² at 2.81 Å, S–Mg 1.0 per nm² at 2.81 Å", "structure": {"cell_A": [[-6.012, 6.461, 0.0], [-9.424, -6.461, 0.0], [0.0, 0.0, 44.8]], "symbols": "O Mg O Ge O Mg O O Ge O O Ge O O Mg O Ge O Mg O O Mg O Ge O Mg O O Ge O O Ge O O Mg O Ge O Mg O O Mg O Ge O Mg O O Ge O O Ge O O Mg O Ge O Mg O O Mg O Ge O Mg O O Ge O O Ge O O Mg O Ge O Mg O O Mg O Ge O Mg O O Ge O O Ge O O Mg O Ge O Mg O O Mg O Ge O Mg O O Ge O O Ge O O Mg O Ge O Mg O O Mg O Ge O Mg O O Ge O O Ge O O Mg O Ge O Mg O O Mg O Ge O Mg O O Ge O O Ge O O Mg O Ge O Mg O O Mg O Ge O Mg O O Ge O O Ge O O Mg O Ge O Mg O Pd Pd S Pd Pd Pd S Pd Pd Pd S Pd Pd Pd S Pd Pd Pd S Pd Pd Pd S Pd Pd Pd S Pd Pd Pd S Pd Pd Pd S Pd Pd Pd S Pd Pd Pd S Pd Pd Pd S Pd Pd Pd S Pd Pd Pd S Pd Pd Pd S Pd Pd Pd S Pd Pd Pd S Pd Pd Pd S Pd Pd Pd S Pd Pd Pd S Pd", "substrate_atoms": 180, "positions_from_the_learned_potential_A": [[-0.71, -0.14, 6.82], [-6.56, 1.53, 7.48], [-7.31, 3.43, 7.45], [-6.63, 4.98, 7.84], [-8.28, 1.02, 8.18], [-8.94, 2.86, 8.61], [-4.04, -1.76, 8.43], [-5.54, 1.97, 9.11], [-3.2, -0.35, 9.21], [-1.51, -1.0, 9.41], [-7.99, 2.82, 10.42], [-6.3, 2.24, 10.62], [-9.06, -0.06, 10.74], [-4.57, -2.8, 11.3], [-6.48, 5.56, 11.36], [-6.4, 0.99, 11.82], [-8.89, 3.4, 11.87], [-8.14, 4.87, 12.28], [-8.17, 0.2, 12.58], [-8.98, 2.1, 13.0], [-4.77, -0.58, 13.33], [-5.59, 1.31, 13.75], [-6.48, 3.11, 14.05], [-4.87, -1.88, 14.49], [-7.35, 0.52, 14.49], [-8.17, 2.4, 14.9], [-3.17, -2.15, 15.04], [-9.85, 1.5, 15.57], [-2.3, -0.72, 15.72], [-6.61, 5.17, 15.96], [-7.15, 2.42, 16.82], [-5.45, 1.85, 17.06], [-3.05, -0.37, 17.21], [-9.73, 3.29, 17.74], [-4.73, -1.26, 17.87], [-5.54, 0.62, 18.29], [-8.02, 3.01, 18.29], [-7.27, 4.49, 18.73], [-2.15, -0.18, 19.02], [-8.12, 1.72, 19.45], [-3.91, -0.96, 19.78], [-9.87, 0.93, 20.2], [-5.63, 2.72, 20.48], [-4.01, -2.27, 20.9], [-6.49, 0.14, 20.99], [-7.3, 2.03, 21.37], [-8.34, 3.93, 21.52], [-8.98, 1.17, 22.05], [-7.46, 5.35, 22.18], [-4.89, -1.7, 22.38], [-6.28, 2.11, 23.32], [-9.73, 1.49, 23.56], [-2.18, -0.83, 23.71], [-8.89, 2.9, 24.33], [-3.93, -1.68, 24.2], [-9.81, 0.14, 24.63], [-7.15, 2.66, 24.84], [-6.39, 4.15, 25.28], [-1.15, -0.47, 25.39], [-7.04, 1.35, 25.93], [-11.0, -0.14, 6.82], [-10.83, -4.93, 7.48], [-11.59, -3.03, 7.45], [-10.91, -1.48, 7.84], [-3.13, 1.02, 8.18], [-3.79, 2.86, 8.61], [-4.91, 4.7, 8.43], [-9.82, -4.49, 9.11], [-13.49, -0.35, 9.21], [-11.8, -1.0, 9.41], [-2.85, 2.82, 10.42], [-10.58, -4.22, 10.62], [-3.92, -0.06, 10.74], [-5.44, 3.66, 11.3], [-10.76, -0.9, 11.36], [-1.26, 0.99, 11.82], [-3.75, 3.4, 11.87], [-12.42, -1.6, 12.28], [-3.02, 0.2, 12.58], [-3.84, 2.1, 13.0], [-5.64, 5.88, 13.33], [-9.87, -5.15, 13.75], [-10.76, -3.35, 14.05], [-5.73, 4.58, 14.49], [-2.2, 0.52, 14.49], [-3.02, 2.4, 14.9], [-4.03, 4.31, 15.04], [-4.7, 1.5, 15.57], [-12.59, -0.72, 15.72], [-10.88, -1.29, 15.96], [-11.43, -4.04, 16.82], [-9.73, -4.61, 17.06], [-13.34, -0.37, 17.21], [-4.58, 3.29, 17.74], [-5.59, 5.2, 17.87], [-9.82, -5.84, 18.29], [-2.88, 3.01, 18.29], [-11.55, -1.97, 18.73], [-12.44, -0.18, 19.02], [-2.97, 1.72, 19.45], [-14.2, -0.96, 19.78], [-4.73, 0.93, 20.2], [-9.9, -3.74, 20.48], [-4.88, 4.19, 20.9], [-1.34, 0.14, 20.98], [-2.16, 2.02, 21.36], [-12.62, -2.53, 21.5], [-3.84, 1.15, 22.04], [-11.73, -1.11, 22.16], [-5.76, 4.77, 22.37], [-10.56, -4.38, 23.3], [-4.6, 1.45, 23.55], [-12.45, -0.84, 23.69], [-3.74, 2.87, 24.31], [-4.77, 4.77, 24.19], [-4.68, 0.12, 24.64], [-11.45, -3.85, 24.8], [-10.66, -2.36, 25.24], [-11.5, -0.46, 25.42], [-1.91, 1.28, 25.88], [-5.85, -0.14, 6.82], [-11.7, 1.53, 7.48], [-6.44, -3.03, 7.45], [-5.77, -1.48, 7.84], [-13.42, 1.02, 8.18], [-8.07, -3.6, 8.61], [-9.19, -1.76, 8.43], [-10.68, 1.97, 9.11], [-8.35, -0.35, 9.21], [-6.66, -1.0, 9.41], [-7.13, -3.64, 10.42], [-11.45, 2.24, 10.62], [-14.21, -0.06, 10.74], [-9.71, -2.8, 11.3], [-5.61, -0.9, 11.36], [-11.55, 0.99, 11.82], [-8.03, -3.06, 11.87], [-7.27, -1.6, 12.28], [-13.31, 0.2, 12.58], [-8.12, -4.36, 13.0], [-9.92, -0.58, 13.33], [-10.74, 1.31, 13.75], [-5.62, -3.35, 14.05], [-10.01, -1.88, 14.49], [-12.49, 0.52, 14.49], [-7.3, -4.06, 14.9], [-8.31, -2.15, 15.04], [-8.98, -4.96, 15.57], [-7.44, -0.72, 15.72], [-5.74, -1.29, 15.96], [-6.29, -4.04, 16.82], [-10.6, 1.85, 17.06], [-8.19, -0.37, 17.21], [-8.86, -3.17, 17.74], [-9.87, -1.26, 17.87], [-10.69, 0.62, 18.29], [-7.16, -3.45, 18.29], [-6.41, -1.97, 18.73], [-7.3, -0.18, 19.02], [-7.25, -4.74, 19.45], [-9.05, -0.96, 19.78], [-9.0, -5.53, 20.2], [-10.77, 2.73, 20.48], [-9.15, -2.28, 20.89], [-11.63, 0.14, 20.97], [-12.44, 2.03, 21.35], [-7.47, -2.52, 21.52], [-8.1, -5.31, 22.02], [-6.58, -1.1, 22.19], [-10.04, -1.7, 22.35], [-11.41, 2.14, 23.29], [-8.87, -5.0, 23.52], [-7.29, -0.85, 23.74], [-8.05, -3.55, 24.25], [-9.07, -1.65, 24.12], [-14.91, 0.15, 24.63], [-6.35, -3.82, 24.75], [-5.54, -2.38, 25.35], [-6.36, -0.46, 25.5], [-12.28, 1.32, 25.84], [-9.04, 0.87, 37.76], [-11.69, -0.13, 37.67], [-9.77, -1.36, 37.98], [-6.71, 0.96, 36.32], [-11.22, -1.57, 34.78], [-8.55, -0.57, 34.76], [-10.47, 0.68, 34.74], [-6.72, 1.01, 33.21], [-9.06, 0.99, 31.61], [-11.74, 0.01, 31.68], [-9.83, -1.25, 31.65], [-6.64, 1.08, 30.01], [-11.26, -1.22, 28.33], [-8.59, -0.36, 28.65], [-10.47, 0.91, 28.54], [-5.37, 1.65, 27.44], [-7.32, -4.3, 37.76], [-9.96, -5.3, 37.67], [-14.06, -0.07, 37.98], [-11.0, 2.25, 36.32], [-6.08, 6.19, 34.78], [-12.84, 0.73, 34.76], [-8.75, -4.49, 34.74], [-11.01, 2.3, 33.21], [-7.4, -4.16, 31.6], [-10.0, -5.17, 31.63], [-14.09, 0.01, 31.61], [-11.01, 2.4, 30.18], [-0.22, 0.07, 28.56], [-12.96, 0.96, 28.82], [-8.8, -4.26, 28.33], [-10.94, 2.58, 27.18], [-11.61, -3.01, 37.76], [-4.83, 2.45, 37.67], [-2.92, 1.22, 37.98], [-9.28, -2.92, 36.32], [-4.36, 1.02, 34.78], [-11.12, -4.44, 34.76], [-3.62, 3.26, 34.74], [-9.29, -2.87, 33.21], [-11.67, -2.87, 31.63], [-4.86, 2.58, 32.02], [-2.9, 1.35, 31.65], [-9.41, -2.81, 30.01], [-3.97, 1.75, 29.63], [-11.18, -3.99, 28.26], [-3.9, 3.44, 28.02], [-9.19, -2.46, 26.99], [-6.48, 4.75, 37.76], [-9.12, 3.74, 37.67], [-7.21, 2.52, 37.98], [-13.57, -1.62, 36.32], [-8.65, 2.31, 34.78], [-5.98, 3.31, 34.76], [-7.9, 4.56, 34.74], [-13.58, -1.57, 33.21], [-6.45, 4.84, 31.67], [-9.15, 3.85, 31.74], [-7.23, 2.59, 31.63], [-13.49, -1.52, 29.98], [-8.63, 2.47, 28.65], [-6.21, 3.75, 28.97], [-8.13, 4.71, 28.25], [-13.71, -1.05, 27.05], [-4.75, -0.42, 37.76], [-7.4, -1.43, 37.67], [-5.48, -2.65, 37.98], [-2.42, -0.33, 36.32], [-6.93, -2.86, 34.78], [-4.26, -1.86, 34.76], [-6.18, -0.61, 34.74], [-2.43, -0.28, 33.21], [-4.77, -0.29, 31.63], [-7.47, -1.29, 31.55], [-5.53, -2.49, 31.73], [-2.33, -0.41, 30.16], [-7.01, -2.69, 28.63], [-4.41, -1.68, 28.83], [-6.27, -0.46, 28.24], [-3.11, 0.12, 27.39]], "relaxed_positions_A": [[-0.71, -0.14, 6.82], [-6.56, 1.53, 7.48], [-7.31, 3.43, 7.45], [-6.63, 4.98, 7.84], [-8.28, 1.02, 8.18], [-8.94, 2.86, 8.61], [-4.04, -1.76, 8.43], [-5.54, 1.97, 9.11], [-3.2, -0.35, 9.21], [-1.51, -1.0, 9.41], [-7.99, 2.82, 10.42], [-6.3, 2.24, 10.62], [-9.06, -0.06, 10.74], [-4.57, -2.8, 11.3], [-6.48, 5.56, 11.36], [-6.4, 0.99, 11.82], [-8.89, 3.4, 11.87], [-8.14, 4.87, 12.28], [-8.17, 0.2, 12.58], [-8.98, 2.1, 13.0], [-4.77, -0.58, 13.33], [-5.59, 1.31, 13.75], [-6.48, 3.11, 14.05], [-4.87, -1.88, 14.49], [-7.35, 0.52, 14.49], [-8.17, 2.4, 14.9], [-3.17, -2.15, 15.04], [-9.85, 1.5, 15.57], [-2.3, -0.72, 15.72], [-6.61, 5.17, 15.96], [-7.15, 2.42, 16.82], [-5.45, 1.85, 17.06], [-3.05, -0.37, 17.21], [-9.73, 3.29, 17.74], [-4.73, -1.26, 17.87], [-5.54, 0.62, 18.29], [-8.02, 3.01, 18.29], [-7.27, 4.49, 18.73], [-2.15, -0.18, 19.02], [-8.12, 1.72, 19.45], [-3.91, -0.96, 19.78], [-9.87, 0.93, 20.2], [-5.63, 2.73, 20.47], [-4.01, -2.27, 20.91], [-6.49, 0.14, 20.98], [-7.29, 2.03, 21.39], [-8.33, 3.93, 21.5], [-8.99, 1.18, 22.04], [-7.46, 5.35, 22.18], [-4.89, -1.7, 22.37], [-6.29, 2.11, 23.31], [-9.73, 1.49, 23.55], [-2.18, -0.83, 23.7], [-8.88, 2.9, 24.32], [-3.93, -1.68, 24.21], [-9.82, 0.15, 24.62], [-7.15, 2.65, 24.85], [-6.4, 4.15, 25.26], [-1.16, -0.47, 25.41], [-7.02, 1.34, 25.93], [-11.0, -0.14, 6.82], [-10.83, -4.93, 7.48], [-11.59, -3.03, 7.45], [-10.91, -1.48, 7.84], [-3.13, 1.02, 8.18], [-3.79, 2.86, 8.61], [-4.91, 4.7, 8.43], [-9.82, -4.49, 9.11], [-13.49, -0.35, 9.21], [-11.8, -1.0, 9.41], [-2.85, 2.82, 10.42], [-10.58, -4.22, 10.62], [-3.92, -0.06, 10.74], [-5.44, 3.66, 11.3], [-10.76, -0.9, 11.36], [-1.26, 0.99, 11.82], [-3.75, 3.4, 11.87], [-12.42, -1.6, 12.28], [-3.02, 0.2, 12.58], [-3.84, 2.1, 13.0], [-5.64, 5.88, 13.33], [-9.87, -5.15, 13.75], [-10.76, -3.35, 14.05], [-5.73, 4.58, 14.49], [-2.2, 0.52, 14.49], [-3.02, 2.4, 14.9], [-4.03, 4.31, 15.04], [-4.7, 1.5, 15.57], [-12.59, -0.72, 15.72], [-10.88, -1.29, 15.96], [-11.43, -4.04, 16.82], [-9.73, -4.61, 17.06], [-13.34, -0.37, 17.21], [-4.58, 3.29, 17.74], [-5.59, 5.2, 17.87], [-9.82, -5.84, 18.29], [-2.88, 3.01, 18.29], [-11.55, -1.97, 18.73], [-12.44, -0.18, 19.02], [-2.97, 1.72, 19.45], [-14.2, -0.96, 19.78], [-4.73, 0.93, 20.2], [-9.91, -3.74, 20.46], [-4.88, 4.19, 20.91], [-1.35, 0.13, 20.97], [-2.16, 2.02, 21.38], [-12.61, -2.53, 21.49], [-3.85, 1.17, 22.03], [-11.73, -1.11, 22.16], [-5.76, 4.77, 22.37], [-10.57, -4.36, 23.28], [-4.61, 1.46, 23.54], [-12.45, -0.84, 23.69], [-3.75, 2.89, 24.27], [-4.77, 4.78, 24.21], [-4.68, 0.12, 24.62], [-11.47, -3.83, 24.8], [-10.66, -2.34, 25.21], [-11.5, -0.46, 25.46], [-1.94, 1.29, 25.84], [-5.85, -0.14, 6.82], [-11.7, 1.53, 7.48], [-6.44, -3.03, 7.45], [-5.77, -1.48, 7.84], [-13.42, 1.02, 8.18], [-8.07, -3.6, 8.61], [-9.19, -1.76, 8.43], [-10.68, 1.97, 9.11], [-8.35, -0.35, 9.21], [-6.66, -1.0, 9.41], [-7.13, -3.64, 10.42], [-11.45, 2.24, 10.62], [-14.21, -0.06, 10.74], [-9.71, -2.8, 11.3], [-5.61, -0.9, 11.36], [-11.55, 0.99, 11.82], [-8.03, -3.06, 11.87], [-7.27, -1.6, 12.28], [-13.31, 0.2, 12.58], [-8.12, -4.36, 13.0], [-9.92, -0.58, 13.33], [-10.74, 1.31, 13.75], [-5.62, -3.35, 14.05], [-10.01, -1.88, 14.49], [-12.49, 0.52, 14.49], [-7.3, -4.06, 14.9], [-8.31, -2.15, 15.04], [-8.98, -4.96, 15.57], [-7.44, -0.72, 15.72], [-5.74, -1.29, 15.96], [-6.29, -4.04, 16.82], [-10.6, 1.85, 17.06], [-8.19, -0.37, 17.21], [-8.86, -3.17, 17.74], [-9.87, -1.26, 17.87], [-10.69, 0.62, 18.29], [-7.16, -3.45, 18.29], [-6.41, -1.97, 18.73], [-7.3, -0.18, 19.02], [-7.25, -4.74, 19.45], [-9.05, -0.96, 19.78], [-9.0, -5.53, 20.2], [-10.77, 2.73, 20.46], [-9.15, -2.28, 20.9], [-11.63, 0.14, 20.96], [-12.44, 2.03, 21.37], [-7.46, -2.52, 21.5], [-8.12, -5.3, 22.02], [-6.58, -1.1, 22.19], [-10.04, -1.69, 22.35], [-11.42, 2.14, 23.27], [-8.88, -4.99, 23.52], [-7.3, -0.84, 23.72], [-8.05, -3.54, 24.22], [-9.07, -1.64, 24.14], [-14.92, 0.15, 24.62], [-6.35, -3.83, 24.75], [-5.54, -2.38, 25.32], [-6.35, -0.46, 25.5], [-12.3, 1.31, 25.83], [-9.03, 0.84, 37.82], [-11.67, -0.16, 37.73], [-9.76, -1.39, 38.04], [-6.7, 0.93, 36.38], [-11.2, -1.59, 34.84], [-8.54, -0.59, 34.82], [-10.46, 0.65, 34.8], [-6.71, 0.98, 33.27], [-9.07, 1.0, 31.67], [-11.75, 0.03, 31.64], [-9.84, -1.27, 31.73], [-6.69, 1.1, 30.06], [-11.25, -1.22, 28.38], [-8.59, -0.44, 28.64], [-10.42, 0.92, 28.52], [-5.29, 1.54, 27.45], [-7.31, -4.33, 37.82], [-9.95, -5.33, 37.73], [-14.05, -0.1, 38.04], [-10.99, 2.23, 36.38], [-6.07, 6.16, 34.84], [-12.83, 0.7, 34.82], [-8.74, -4.51, 34.8], [-11.0, 2.28, 33.27], [-7.37, -4.16, 31.67], [-10.01, -5.15, 31.63], [-14.1, -0.01, 31.69], [-10.99, 2.39, 30.19], [-0.21, 0.08, 28.65], [-12.92, 0.95, 28.85], [-8.76, -4.26, 28.39], [-10.94, 2.58, 27.17], [-11.6, -3.03, 37.82], [-4.82, 2.42, 37.73], [-2.91, 1.2, 38.04], [-9.27, -2.94, 36.38], [-4.35, 0.99, 34.84], [-11.11, -4.47, 34.82], [-3.6, 3.24, 34.8], [-9.27, -2.89, 33.27], [-11.67, -2.86, 31.6], [-4.92, 2.61, 32.03], [-2.93, 1.33, 31.74], [-9.31, -2.79, 30.1], [-4.0, 1.86, 29.68], [-11.15, -4.02, 28.46], [-3.78, 3.5, 28.01], [-9.26, -2.56, 27.0], [-6.47, 4.72, 37.82], [-9.11, 3.72, 37.73], [-7.2, 2.49, 38.04], [-13.56, -1.65, 36.38], [-8.64, 2.28, 34.84], [-5.97, 3.28, 34.82], [-7.89, 4.53, 34.8], [-13.56, -1.6, 33.27], [-6.47, 4.86, 31.62], [-9.17, 3.89, 31.76], [-7.27, 2.58, 31.7], [-13.52, -1.49, 30.02], [-8.61, 2.46, 28.61], [-6.14, 3.73, 28.83], [-8.11, 4.7, 28.38], [-13.71, -1.0, 27.05], [-4.74, -0.45, 37.82], [-7.38, -1.45, 37.73], [-5.47, -2.68, 38.04], [-2.41, -0.36, 36.38], [-6.91, -2.89, 34.84], [-4.25, -1.88, 34.82], [-6.17, -0.64, 34.8], [-2.42, -0.31, 33.27], [-4.79, -0.28, 31.68], [-7.46, -1.26, 31.63], [-5.55, -2.53, 31.77], [-2.39, -0.34, 30.19], [-6.97, -2.69, 28.61], [-4.39, -1.7, 28.8], [-6.27, -0.44, 28.31], [-2.94, 0.11, 27.4]], "largest_force_eV_per_A": 0.043}, "notes_on_the_results": {"warnings": ["The joined cell has rearranged, moving an atom of Pd in Pd₃S by 1.6 Å, and another search could end elsewhere.", "Alone, the slab of Pd₃S has rearranged, moving an atom of S by 2.1 Å. Its bare levels are that slab's, and the work is measured against it."]}, "run_times": ["structure search with the learned potential PET-MAD and D3 (260 atoms): 895 s on 16 vCPUs (AMD EPYC).", "r²SCAN+rVV10 potentials and edges of a bulk crystal in our DFT code (20 atoms): 7 s on 16 vCPUs (AMD EPYC).", "HSE06 band edges of a bulk crystal in our DFT code (20 atoms): 10 s on 16 vCPUs (AMD EPYC).", "r²SCAN+rVV10 relaxation of a slab in our DFT code, 5 runs (80 to 260 atoms): 81 to 1,250 s each on 16 vCPUs (AMD EPYC, Intel Xeon).", "r²SCAN+rVV10 single point of a slab in our DFT code, 2 runs (260 atoms): 554 to 859 s each on 60 vCPUs (AMD EPYC, Intel Xeon).", "r²SCAN+rVV10 single point of a slab in our DFT code, 3 runs (80 to 180 atoms): 71 to 203 s each on 16 vCPUs (AMD EPYC)."]}